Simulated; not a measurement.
{"material": "P-3m1 TiS₂(0001) on P3₁21 GeO₂(10-10)", "family": "junctions of semiconductors and insulators", "design": {"substrate": "GeO2 P3_121", "film": "TiS2", "fit": 1}, "method": "One abrupt interface between two stoichiometric slabs in vacuum, at 0 K, with the film strained to the substrate. Indices are on the axes of each space group's standard setting. Each crystal was relaxed beforehand in r²SCAN+rVV10 in VASP. The learned potential PET-MAD ranked its faces and endings, and with D3 chose the arrangement, and but for magnetic metals and some other magnets set the film's thinning and inner displacements and each slab's far face, which DFT holds as they are. r²SCAN+rVV10 in our DFT code (PAW, 480 eV, dipole correction) relaxed up to 6 Å on each side of the interface, and the same atoms of each slab alone, for up to three pairs of endings. The values are those of the pair whose joined cell has the lowest energy in that DFT, once their unlike far faces are allowed for. The joined cells have the same atoms, and what one far face costs more than another is taken from single points of the same method, on slabs as wide as one repeat of the ending, which have those far faces, as the potential relaxed them, under the same top. Band edges are those of the unstrained bulk crystals in HSE06, plus any spin–orbit shift, lined up by the atoms' potentials in each slab's middle, and followed to the interface along any field there. The spin–orbit shifts of GeO₂ are from r²SCAN in VASP.", "check_against_measurements": {"summary": "The valence offsets were compared with published measurements on 103 pairs, whatever face was measured, and the conduction offsets on 40, many of them derived from measured gaps. They were 0.91 and 0.93 eV off (root mean square). Half of the valence offsets were within 0.38 eV, but 19 missed by over 1 eV, and the worst by 3.9 eV. Sorted afterwards, those with a face that is said to be made neutral by a partly filled plane, or with a warning of a field, did no better than predicting no change, and those with a gap of over 6 eV were about 1.2 eV off. The work and the dipole are unchecked. About a fifth of the library was added after this comparison: most of its magnets, ordered alloys and semimetals, every crystal of over 24 atoms, and those with Pr, Nd or a noble gas.", "properties": {"valence offset": {"bar": "missed, with a mean error in a change of 0.92 eV, against a bar of 0.35 and 1.76 for predicting no change", "least_change_taken_as_resolved": "0.95 eV"}, "conduction offset": {"bar": "missed, with a mean error in a change of 0.70 eV, against a bar of 0.35 and 1.42 for predicting no change", "least_change_taken_as_resolved": "0.95 eV"}}}, "warnings": ["Nothing tests how far the two crystals would react in time, or whether this interface could be grown. Other faces, endings or oxygen contents can give very different values."], "caution": "Some of these results are doubtful; see the notes after them.", "substrate": {"formula": "GeO2", "space_group": "P3_121", "lattice_lengths_A": [4.927, 4.927, 5.651], "face": "(10-10)", "cells_in_the_ending": 1, "outer_planes_before_relaxing": "O, Ge at 0.4 Å, O at 0.7 Å, O at 1.7 Å", "on_the_relaxed_bare_face": "each element's outermost atom lies at a depth of 0.0 Å for O and 0.9 Å for Ge", "hse06_gap_eV": 5.43, "r2scan_rvv10_gap_without_spin_orbit_coupling_eV": 4.14, "spin_orbit_coupling_included": true, "bare_ionisation_energy_eV": 9.72, "bare_electron_affinity_eV": 4.29}, "film": {"formula": "TiS2", "space_group": "P-3m1", "lattice_lengths_A": [3.412, 3.412, 5.724], "face": "(0001)", "cells_in_the_ending": 1, "outer_planes_before_relaxing": "S, Ti at 1.4 Å, S at 2.8 Å", "on_the_relaxed_bare_face": "each element's outermost atom lies at a depth of 0.0 Å for S and 1.5 Å for Ti", "note": "The lattice lengths are the unstrained crystal's, and the bare levels the strained film's.", "hse06_gap_eV": 0.61, "r2scan_rvv10_gap_without_spin_orbit_coupling_eV": 0.12, "spin_orbit_coupling_included": false, "bare_ionisation_energy_eV": 6.04, "bare_electron_affinity_eV": 5.43}, "fit": "6 cells of TiS₂(0001) on 2 of GeO₂(10-10), with [1-100] along [0001], in 55.7 Å² and 162 atoms; the film is strained by −3.7% and −4.4% in the plane and +4.0% along its normal", "values": {"valence_offset_eV": 3.64, "conduction_offset_eV": -1.18, "work_of_separation_J_per_m2": 0.25, "shortest_distance_across_A": 3.18, "interface_dipole_eV": -0.04, "alignment": "straddling (type I), with the lower conduction edge in TiS₂ and the higher valence edge in TiS₂"}, "standard_errors": {}, "definitions": {"valence_offset_eV": "The film's valence edge less the substrate's.", "conduction_offset_eV": "The film's conduction edge less the substrate's.", "work_of_separation_J_per_m2": "The energy to part the interface into two relaxed slabs, with the film still strained.", "shortest_distance_across_A": "The shortest distance between an atom of the substrate and one of the film.", "interface_dipole_eV": "How far joining raises the film's levels against the substrate's, from where a common vacuum level puts them."}, "search": ["the learned potential PET-MAD, with D3's dispersion, relaxed 32 placings of 2 pairs of endings, and has a work of separation of 0.28 J/m² for this one", "GeO₂ ends, before relaxing and in one cell of its face, in O, Ge at 0.4 Å, O at 0.7 Å, O at 1.7 Å", "TiS₂ ends, before relaxing and in one cell of its face, in S, Ti at 1.4 Å, S at 2.8 Å"], "other_endings": null, "bonding": "shortest distance across 3.18 Å (S–O, the film's atom first); contacts within 1.17 times their covalent radii and 0.7 Å of both atoms' shortest: none", "structure": {"cell_A": [[0.0, 5.651, 0.0], [-9.855, 0.0, 0.0], [0.0, 0.0, 57.6]], "symbols": "O O Ge Ge O O O Ge O O O Ge Ge O O O Ge O O O Ge Ge O O O Ge O O O Ge Ge O O O Ge O O O Ge Ge O O O Ge O O O Ge Ge O O O Ge O O O Ge Ge O O O Ge O O O Ge Ge O O O Ge O O O Ge Ge O O O Ge O O O Ge Ge O O O Ge O S Ti S S Ti S S Ti S S Ti S S Ti S S Ti S S Ti S S Ti S S Ti S S Ti S S Ti S S Ti S S Ti S S Ti S S Ti S S Ti S S Ti S S Ti S S Ti S S Ti S S Ti S S Ti S S Ti S S Ti S", "substrate_atoms": 90, "positions_from_the_learned_potential_A": [[-3.64, 1.76, 7.16], [-3.05, 4.44, 7.56], [-1.57, 4.08, 8.3], [-3.81, 0.38, 8.04], [-0.53, 5.41, 8.41], [-1.14, 2.59, 8.99], [-3.1, 0.46, 9.71], [-2.22, 1.86, 10.21], [-3.2, 3.27, 10.57], [-1.17, 1.38, 11.52], [-0.55, 4.26, 11.87], [-3.83, 3.77, 12.12], [-1.36, 0.0, 12.57], [-3.02, 5.16, 12.81], [-3.63, 2.37, 13.16], [-0.74, 0.49, 14.13], [-4.66, 1.88, 14.48], [-0.74, 3.28, 14.83], [-3.63, 1.4, 15.8], [-3.02, 4.26, 16.15], [-1.36, 3.77, 16.38], [-3.83, 0.0, 16.84], [-0.56, 5.16, 17.07], [-1.17, 2.37, 17.43], [-3.2, 0.49, 18.39], [-2.2, 1.88, 18.75], [-3.2, 3.28, 19.1], [-1.17, 1.4, 20.06], [-0.56, 4.26, 20.42], [-3.83, 3.77, 20.65], [-1.36, 0.0, 21.11], [-3.02, 5.16, 21.34], [-3.63, 2.37, 21.69], [-0.75, 0.52, 22.66], [-4.73, 1.94, 22.98], [-0.84, 3.36, 23.15], [-3.92, 1.57, 24.47], [-3.15, 4.45, 24.5], [-1.53, 3.85, 24.66], [-4.01, 4.81, 26.01], [-0.73, 5.09, 25.58], [-1.57, 2.41, 25.69], [-3.39, 0.5, 26.94], [-3.23, 1.97, 26.02], [-3.92, 3.31, 26.92], [-8.57, 1.76, 7.16], [-7.98, 4.44, 7.56], [-6.49, 4.08, 8.3], [-8.73, 0.38, 8.04], [-5.45, 5.41, 8.41], [-6.06, 2.59, 8.99], [-8.03, 0.46, 9.71], [-7.14, 1.86, 10.21], [-8.13, 3.27, 10.57], [-6.1, 1.38, 11.52], [-5.48, 4.26, 11.87], [-8.76, 3.77, 12.12], [-6.29, 0.0, 12.57], [-7.95, 5.16, 12.81], [-8.56, 2.37, 13.16], [-5.66, 0.49, 14.13], [-9.59, 1.88, 14.48], [-5.66, 3.28, 14.83], [-8.56, 1.4, 15.8], [-7.95, 4.26, 16.15], [-6.29, 3.77, 16.38], [-8.75, 0.0, 16.84], [-5.49, 5.16, 17.07], [-6.1, 2.37, 17.43], [-8.13, 0.49, 18.39], [-7.13, 1.88, 18.75], [-8.13, 3.28, 19.1], [-6.1, 1.4, 20.06], [-5.49, 4.26, 20.42], [-8.75, 3.77, 20.65], [-6.29, 0.0, 21.11], [-7.95, 5.16, 21.34], [-8.56, 2.37, 21.69], [-5.68, 0.51, 22.66], [-9.66, 1.94, 22.98], [-5.78, 3.36, 23.14], [-8.84, 1.56, 24.46], [-8.09, 4.43, 24.5], [-6.45, 3.84, 24.65], [-8.93, 4.79, 26.02], [-5.66, 5.1, 25.56], [-6.49, 2.4, 25.69], [-8.3, 0.47, 26.94], [-8.15, 1.95, 26.02], [-8.85, 3.28, 26.92], [-2.58, 0.96, 50.44], [-0.94, 0.01, 48.98], [-0.94, 1.9, 47.52], [-2.57, 0.97, 44.52], [-0.93, 0.03, 43.06], [-0.93, 1.92, 41.6], [-2.57, 0.97, 38.57], [-0.93, 0.03, 37.11], [-0.93, 1.92, 35.65], [-2.56, 0.96, 32.67], [-0.92, 0.03, 31.21], [-0.92, 1.91, 29.73], [-5.87, 0.96, 50.44], [-4.23, 0.01, 48.98], [-4.23, 1.9, 47.52], [-5.86, 0.97, 44.52], [-4.22, 0.03, 43.06], [-4.22, 1.92, 41.6], [-5.86, 0.97, 38.57], [-4.22, 0.03, 37.11], [-4.22, 1.92, 35.65], [-5.85, 0.96, 32.66], [-4.2, 0.02, 31.2], [-4.2, 1.91, 29.76], [-4.22, 3.78, 50.44], [-2.59, 2.84, 48.98], [-2.58, 4.73, 47.52], [-4.22, 3.8, 44.52], [-2.57, 2.86, 43.06], [-2.57, 4.74, 41.6], [-4.22, 3.8, 38.57], [-2.57, 2.86, 37.11], [-2.57, 4.74, 35.65], [-4.2, 3.79, 32.66], [-2.56, 2.85, 31.2], [-2.56, 4.73, 29.75], [-9.15, 0.96, 50.44], [-7.51, 0.01, 48.98], [-7.51, 1.9, 47.52], [-9.14, 0.97, 44.52], [-7.5, 0.03, 43.06], [-7.5, 1.92, 41.6], [-9.14, 0.97, 38.57], [-7.5, 0.03, 37.11], [-7.5, 1.92, 35.65], [-9.13, 0.97, 32.66], [-7.48, 0.02, 31.19], [-7.48, 1.91, 29.74], [-7.51, 3.78, 50.44], [-5.87, 2.84, 48.98], [-5.87, 4.73, 47.52], [-7.5, 3.8, 44.52], [-5.86, 2.86, 43.06], [-5.86, 4.74, 41.6], [-7.5, 3.8, 38.57], [-5.86, 2.86, 37.11], [-5.86, 4.74, 35.65], [-7.49, 3.79, 32.66], [-5.84, 2.85, 31.2], [-5.84, 4.74, 29.73], [-0.94, 3.78, 50.44], [-9.16, 2.84, 48.98], [-9.15, 4.73, 47.52], [-0.93, 3.8, 44.52], [-9.14, 2.86, 43.06], [-9.14, 4.74, 41.6], [-0.93, 3.8, 38.57], [-9.14, 2.86, 37.11], [-9.14, 4.74, 35.65], [-0.92, 3.79, 32.66], [-9.13, 2.85, 31.19], [-9.14, 4.74, 29.75]], "relaxed_positions_A": [[-3.64, 1.76, 7.16], [-3.05, 4.44, 7.56], [-1.57, 4.08, 8.3], [-3.81, 0.38, 8.04], [-0.53, 5.41, 8.41], [-1.14, 2.59, 8.99], [-3.1, 0.46, 9.71], [-2.22, 1.86, 10.21], [-3.2, 3.27, 10.57], [-1.17, 1.38, 11.52], [-0.55, 4.26, 11.87], [-3.83, 3.77, 12.12], [-1.36, 0.0, 12.57], [-3.02, 5.16, 12.81], [-3.63, 2.37, 13.16], [-0.74, 0.49, 14.13], [-4.66, 1.88, 14.48], [-0.74, 3.28, 14.83], [-3.63, 1.4, 15.8], [-3.02, 4.26, 16.15], [-1.36, 3.77, 16.38], [-3.83, 0.0, 16.84], [-0.56, 5.16, 17.07], [-1.17, 2.37, 17.43], [-3.2, 0.49, 18.39], [-2.2, 1.88, 18.75], [-3.2, 3.28, 19.1], [-1.17, 1.4, 20.06], [-0.56, 4.26, 20.42], [-3.83, 3.77, 20.65], [-1.36, 0.0, 21.11], [-3.02, 5.16, 21.34], [-3.63, 2.37, 21.69], [-0.75, 0.52, 22.66], [-4.73, 1.95, 22.99], [-0.84, 3.36, 23.14], [-3.91, 1.57, 24.46], [-3.16, 4.45, 24.48], [-1.53, 3.85, 24.65], [-4.01, 4.81, 26.0], [-0.73, 5.1, 25.56], [-1.57, 2.41, 25.67], [-3.39, 0.49, 26.93], [-3.22, 1.97, 26.02], [-3.92, 3.31, 26.91], [-8.57, 1.76, 7.16], [-7.98, 4.44, 7.56], [-6.49, 4.08, 8.3], [-8.73, 0.38, 8.04], [-5.45, 5.41, 8.41], [-6.06, 2.59, 8.99], [-8.03, 0.46, 9.71], [-7.14, 1.86, 10.21], [-8.13, 3.27, 10.57], [-6.1, 1.38, 11.52], [-5.48, 4.26, 11.87], [-8.76, 3.77, 12.12], [-6.29, 0.0, 12.57], [-7.95, 5.16, 12.81], [-8.56, 2.37, 13.16], [-5.66, 0.49, 14.13], [-9.59, 1.88, 14.48], [-5.66, 3.28, 14.83], [-8.56, 1.4, 15.8], [-7.95, 4.26, 16.15], [-6.29, 3.77, 16.38], [-8.75, 0.0, 16.84], [-5.49, 5.16, 17.07], [-6.1, 2.37, 17.43], [-8.13, 0.49, 18.39], [-7.13, 1.88, 18.75], [-8.13, 3.28, 19.1], [-6.1, 1.4, 20.06], [-5.49, 4.26, 20.42], [-8.75, 3.77, 20.65], [-6.29, 0.0, 21.11], [-7.95, 5.16, 21.34], [-8.56, 2.37, 21.69], [-5.68, 0.52, 22.66], [-9.66, 1.94, 22.99], [-5.78, 3.36, 23.13], [-8.82, 1.55, 24.46], [-8.1, 4.44, 24.49], [-6.46, 3.85, 24.65], [-8.94, 4.79, 26.01], [-5.66, 5.11, 25.54], [-6.49, 2.4, 25.68], [-8.29, 0.47, 26.93], [-8.14, 1.95, 26.02], [-8.85, 3.28, 26.91], [-2.57, 0.94, 50.39], [-0.93, -0.01, 48.92], [-0.93, 1.89, 47.46], [-2.56, 0.96, 44.46], [-0.92, 0.02, 43.0], [-0.92, 1.9, 41.54], [-2.56, 0.96, 38.51], [-0.92, 0.02, 37.05], [-0.92, 1.9, 35.59], [-2.56, 0.96, 32.65], [-0.92, 0.02, 31.2], [-0.92, 1.91, 29.72], [-5.85, 0.94, 50.39], [-4.22, -0.01, 48.92], [-4.21, 1.89, 47.46], [-5.85, 0.96, 44.46], [-4.2, 0.02, 43.0], [-4.2, 1.9, 41.54], [-5.85, 0.96, 38.51], [-4.2, 0.02, 37.05], [-4.2, 1.9, 35.59], [-5.85, 0.96, 32.65], [-4.2, 0.02, 31.19], [-4.21, 1.9, 29.75], [-4.21, 3.77, 50.39], [-2.57, 2.82, 48.92], [-2.57, 4.71, 47.46], [-4.2, 3.78, 44.46], [-2.56, 2.84, 43.0], [-2.56, 4.73, 41.54], [-4.2, 3.78, 38.51], [-2.56, 2.84, 37.05], [-2.56, 4.73, 35.59], [-4.2, 3.79, 32.65], [-2.56, 2.84, 31.2], [-2.56, 4.73, 29.74], [-9.14, 0.94, 50.39], [-7.5, -0.01, 48.92], [-7.5, 1.89, 47.46], [-9.13, 0.96, 44.46], [-7.49, 0.02, 43.0], [-7.49, 1.9, 41.54], [-9.13, 0.96, 38.51], [-7.49, 0.02, 37.05], [-7.49, 1.9, 35.59], [-9.13, 0.96, 32.65], [-7.49, 0.02, 31.19], [-7.48, 1.91, 29.73], [-7.5, 3.77, 50.39], [-5.86, 2.82, 48.92], [-5.85, 4.71, 47.46], [-7.49, 3.78, 44.46], [-5.85, 2.84, 43.0], [-5.85, 4.73, 41.54], [-7.49, 3.78, 38.51], [-5.85, 2.84, 37.05], [-5.85, 4.73, 35.59], [-7.49, 3.79, 32.65], [-5.84, 2.85, 31.2], [-5.84, 4.73, 29.72], [-0.93, 3.77, 50.39], [-9.14, 2.82, 48.92], [-9.14, 4.71, 47.46], [-0.92, 3.78, 44.46], [-9.13, 2.84, 43.0], [-9.13, 4.73, 41.54], [-0.92, 3.78, 38.51], [-9.13, 2.84, 37.05], [-9.13, 4.73, 35.59], [-0.92, 3.78, 32.65], [-9.13, 2.85, 31.19], [-9.14, 4.73, 29.74]], "largest_force_eV_per_A": 0.062}, "notes_on_the_results": {"warnings": ["Alone, the slab of GeO₂ has states deep in its gap, as a face that isn't fully reconstructed does. Its bare levels, the dipole and the work may therefore be far from a real surface's, and so may the line-up where the crystals hardly bond.", "In the slab of TiS₂, the elements' potentials have shifted from the bulk's by amounts that differ by 0.46 eV, and their mean places its edges.", "The joined cell has rearranged, moving an atom of Ge in GeO₂ by 1.6 Å, and another search could end elsewhere.", "Alone, the slab of GeO₂ has rearranged, moving an atom of Ge by 1.6 Å, much as in the joined cell. Its bare levels are that slab's, and the work is measured against it.", "The comparison with measurements ranked the pairs of endings by their works of separation less the learned potential's costs of cutting their faces, and wasn't repeated with this ranking."], "why_null": "Values of other_endings that aren't known to be sound are left out."}, "run_times": ["structure search with the learned potential PET-MAD and D3 (162 atoms): 538 s on 16 vCPUs (AMD EPYC).", "r²SCAN+rVV10 potentials and edges of a bulk crystal in our DFT code, 2 runs (3 to 9 atoms): 4 to 9 s each on 16 vCPUs (AMD EPYC, Intel Xeon).", "HSE06 band edges of a bulk crystal in our DFT code, 2 runs (3 to 9 atoms): 9 to 12 s each on 16 vCPUs (AMD EPYC, Intel Xeon).", "r²SCAN+rVV10 relaxation of a slab in our DFT code, 5 runs (72 to 162 atoms): 29 to 464 s each on 16 vCPUs (AMD EPYC).", "r²SCAN+rVV10 single point of a slab in our DFT code, 5 runs (72 to 162 atoms): 20 to 223 s each on 16 vCPUs (AMD EPYC, Intel Xeon).", "r²SCAN+rVV10 single points of two or three slabs that differ in their far faces, for the ranking, in our DFT code (45 to 54 atoms): 182 s on 16 vCPUs (Intel Xeon).", "HSE06 band edges of GeO₂, at listed points and over the zone, in our DFT code (9 atoms): 12 s on 16 vCPUs (Intel Xeon).", "HSE06 band edges of TiS₂, at listed points and over the zone, in our DFT code (3 atoms): 8 s on 16 vCPUs (AMD EPYC)."]}